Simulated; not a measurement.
{"formula": "Sr2CuN", "space_group": "Cmcm", "property": "Bader charges", "method": {"name": "r²SCAN, with Bader's analysis of the density", "program": "our DFT code", "known_error": "In our tests on over 100 crystals, our DFT code's and VASP's mean charges of an element differed by 0.01 e in the median, and by about 0.3 e at most, in perchlorates, where our DFT code's match a calculation with all the electrons."}, "notes": ["A Bader charge is not an oxidation state: in a salt it's usually smaller, and in an alloy it also counts how the atoms share the space.", "Our own script averages the atoms' charges, and gives any maximum of the density on a bond between two like atoms of a non-metal or metalloid to those atoms.", "Electrons between the atoms, as in an electride, count as an atom's unless the density has a maximum there."], "caution": "The crystal's structure or ground state is in some doubt; see the notes after the results.", "structure": {"cell": {"a": 3.799, "b": 19.1, "c": 5.099}, "sites": [["Sr", "4c", 0, 0.0999, 0.25], ["Sr", "4c", 0, 0.2853, 0.25], ["Cu", "4c", 0, 0.4728, 0.25], ["N", "4c", 0, 0.6907, 0.25]], "relaxed_in": "r²SCAN", "starting_structure": "a guess, made by putting other elements into a known structure and scaling its cell"}, "values": {"mean_charges_e": {"Sr": 1.35, "Cu": -0.76, "N": -1.95}, "mean_basin_volumes_Å3": {"Sr": 20.3, "Cu": 30.5, "N": 21.4}}, "ground_state": {"method": "r²SCAN", "program": "our DFT code", "energy_above_hull_meV_per_atom": 165, "magnetic_order": "none"}, "notes_on_the_results": {"notes": ["The remaining notes are on the crystal's structure and ground state.", "The ground state's bands, in r²SCAN, touch or overlap only slightly, and that functional can close a real gap."]}, "run_times": {"this_property": ["Our DFT code, r²SCAN single point with Bader charges (8 atoms, 480 k-points): 23 s on 4 vCPUs (AMD EPYC)."]}}